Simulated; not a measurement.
{"series": "Selective deposition: Ru(chd)(CO)₃ [tricarbonyl(1,3-cyclohexadiene)ruthenium] on a layer of each inhibitor on bare Ru(0001)", "what_changes": "the inhibitor", "about": "These values are gathered from the members' own records, and the series may have further members that aren't given here. A pair of members is compared in the methods that have both. The methods disagree on it if two put it in opposite orders, each by more than any stated margin, and it's otherwise too close to tell if one is within that margin. Signs are counted likewise. A percentage is null where the mean size is within the margin. Agreement between methods doesn't show that they're right.", "quantities": [{"quantity": "the whole precursor's adsorption energy on the full layer, in eV", "methods_and_checks": ["Plane-wave PAW DFT on slabs in the DFT code. Learned potentials proposed the structures, r²SCAN+rVV10 converged them, and any other method is a single point on those. Energies have no zero-point terms. Each member has the fastest of its searched reactions, by transition-state theory at 250 °C and 10 Pa, so the sort can change along the series. A product can fall back until its by-product leaves, or until a further step uses it up, which is assumed to take a second. An H atom that splits off an arriving molecule on a metal is assumed not to return. The layer is one packing in a small periodic cell, on an ideal slab, and a missing molecule repeats in every cell. A real layer has a range of gaps, and boundaries and dirt, and can spread aside to make room. A co-reactant can also change it, as by hydrolysing a silane's remaining ligands. So these numbers don't say whether a real film grows. No barrier in a layer has been checked against a measurement. Forty cases on layers were searched again, from another seed and with twice the effort. In r²SCAN+rVV10, 76 bound states moved by 0.06 eV on average (5% of the binding), and three were lower by 0.2 to 0.9 eV. 126 reactions' tops moved by 0.15 eV (13% of their mean distance from the gas's level): 12 were lower by 0.2 to 1.3 eV, and 14 higher by 0.2 to 1.0. So the fastest rate at 250 °C moved over a hundredfold on 17 of 75 faces. Both searches share their potentials and their rules for sites, and can miss the same path. These are calculated steps on ideal slabs, and no forecast of whether or where a film grows, even where the methods agree. A rule that we built on such steps called 22 of 50 published cases of selective deposition rightly (44%), where always saying “no selectivity” gets 25."], "members": [{"member": "AcOH [acetic acid]", "r²SCAN+rVV10": -0.46, "rev-vdW-DF2": -0.39, "optB88-vdW": -0.59}, {"member": "BuSH [butanethiol]", "r²SCAN+rVV10": -0.47, "rev-vdW-DF2": -0.39, "optB88-vdW": -0.61}, {"member": "EtOH [ethanol]", "note": "It binds more strongly beyond a barrier to its entry.", "r²SCAN+rVV10": -0.48, "rev-vdW-DF2": -0.4, "optB88-vdW": -0.61}, {"member": "Hacac [acetylacetone (enol)]", "r²SCAN+rVV10": -0.79, "rev-vdW-DF2": -0.67, "optB88-vdW": -0.91}, {"member": "Si(nPr)(OMe)₃ [trimethoxy(propyl)silane]", "note": "It binds more strongly beyond a barrier to its entry.", "r²SCAN+rVV10": -0.71, "rev-vdW-DF2": -0.58, "optB88-vdW": -0.83}, {"member": "SiMe₂(NMe₂)₂ [bis(dimethylamino)dimethylsilane]", "note": "It binds more strongly beyond a barrier to its entry.", "r²SCAN+rVV10": -0.59, "rev-vdW-DF2": -0.49, "optB88-vdW": -0.72}, {"member": "SiMe₃(NMe₂) [(dimethylamino)trimethylsilane]", "note": "It binds more strongly beyond a barrier to its entry.", "r²SCAN+rVV10": -0.51, "rev-vdW-DF2": -0.37, "optB88-vdW": -0.61}, {"member": "aniline", "r²SCAN+rVV10": -0.92, "rev-vdW-DF2": -0.74, "optB88-vdW": -0.96}, {"member": "butanal", "r²SCAN+rVV10": -0.76, "rev-vdW-DF2": -0.63, "optB88-vdW": -0.87}, {"member": "hexyne [3-hexyne]", "r²SCAN+rVV10": -0.53, "rev-vdW-DF2": -0.41, "optB88-vdW": -0.6}]}, {"quantity": "the energy of the fastest reaction's top on the full layer, from the reactants, in eV", "methods_and_checks": ["Plane-wave PAW DFT on slabs in the DFT code. Learned potentials proposed the structures, r²SCAN+rVV10 converged them, and any other method is a single point on those. Energies have no zero-point terms. Each member has the fastest of its searched reactions, by transition-state theory at 250 °C and 10 Pa, so the sort can change along the series. A product can fall back until its by-product leaves, or until a further step uses it up, which is assumed to take a second. An H atom that splits off an arriving molecule on a metal is assumed not to return. The layer is one packing in a small periodic cell, on an ideal slab, and a missing molecule repeats in every cell. A real layer has a range of gaps, and boundaries and dirt, and can spread aside to make room. A co-reactant can also change it, as by hydrolysing a silane's remaining ligands. So these numbers don't say whether a real film grows. No barrier in a layer has been checked against a measurement. Forty cases on layers were searched again, from another seed and with twice the effort. In r²SCAN+rVV10, 76 bound states moved by 0.06 eV on average (5% of the binding), and three were lower by 0.2 to 0.9 eV. 126 reactions' tops moved by 0.15 eV (13% of their mean distance from the gas's level): 12 were lower by 0.2 to 1.3 eV, and 14 higher by 0.2 to 1.0. So the fastest rate at 250 °C moved over a hundredfold on 17 of 75 faces. Both searches share their potentials and their rules for sites, and can miss the same path. These are calculated steps on ideal slabs, and no forecast of whether or where a film grows, even where the methods agree. A rule that we built on such steps called 22 of 50 published cases of selective deposition rightly (44%), where always saying “no selectivity” gets 25."], "members": [{"member": "AcOH [acetic acid]", "note": "[C₂H₃O₂]* + Ru(chd)(CO)₃ → [C₂H₃O₂]Ru(chd)(CO)₂* + CO, where the inhibitor's group is in square brackets.", "rev-vdW-DF2": 1.97, "optB88-vdW": 1.7}, {"member": "BuSH [butanethiol]", "note": "Ru(chd)(CO)₃ → Ru(chd)(CO)₂* + CO*. Its top is a constrained structure, and no saddle. Somewhere on its path inhibitors have moved across the face, with no barrier calculated for that.", "r²SCAN+rVV10": 2.88, "rev-vdW-DF2": 3.45, "optB88-vdW": 3.04}, {"member": "EtOH [ethanol]", "note": "Ru(chd)(CO)₃ → Ru(chd)(CO)₂* + CO*. Its top is a constrained structure, and no saddle. Somewhere on its path inhibitors have moved across the face, with no barrier calculated for that.", "rev-vdW-DF2": 0.52, "optB88-vdW": 0.24}, {"member": "Hacac [acetylacetone (enol)]", "note": "Ru(chd)(CO)₃ → C₉H₇O₃Ru* + H*, by C–H scission. Somewhere on its path inhibitors have moved across the face, with no barrier calculated for that.", "r²SCAN+rVV10": 0.81, "rev-vdW-DF2": 0.8, "optB88-vdW": 0.47}, {"member": "Si(nPr)(OMe)₃ [trimethoxy(propyl)silane]", "note": "Ru(chd)(CO)₃ → Ru(chd)(CO)₂* + CO*. Its top is a constrained structure, and no saddle. Somewhere on its path inhibitors have moved across the face, with no barrier calculated for that.", "rev-vdW-DF2": 0.93}, {"member": "SiMe₂(NMe₂)₂ [bis(dimethylamino)dimethylsilane]", "note": "Ru(chd)(CO)₃ → C₉H₇O₃Ru* + H*, by C–H scission. Somewhere on its path inhibitors have moved across the face, with no barrier calculated for that.", "r²SCAN+rVV10": 0.39, "rev-vdW-DF2": 0.65, "optB88-vdW": 0.54}, {"member": "aniline", "note": "Ru(chd)(CO)₃ → Ru(chd)(CO)₂* + CO*. Its top is a constrained structure, and no saddle.", "r²SCAN+rVV10": -4.0, "rev-vdW-DF2": -3.46, "optB88-vdW": -3.33}, {"member": "butanal", "note": "Ru(chd)(CO)₃ → C₉H₇O₃Ru* + H*, by C–H scission. Its product has a RuC₉H₇O₃ with no bond to the face or the layer. Whether that would stay wasn't calculated. Somewhere on its path inhibitors have moved across the face, with no barrier calculated for that.", "r²SCAN+rVV10": 0.55, "rev-vdW-DF2": 0.69, "optB88-vdW": 0.36}, {"member": "hexyne [3-hexyne]", "note": "Ru(chd)(CO)₃ → Ru(chd)(CO)₂* + CO*. Its top is a constrained structure, and no saddle.", "r²SCAN+rVV10": 0.97, "rev-vdW-DF2": 1.31, "optB88-vdW": 1.09}]}, {"quantity": "the whole precursor's adsorption energy on the layer with one molecule missing, in eV", "methods_and_checks": ["Plane-wave PAW DFT on slabs in the DFT code. Learned potentials proposed the structures, r²SCAN+rVV10 converged them, and any other method is a single point on those. Energies have no zero-point terms. Each member has the fastest of its searched reactions, by transition-state theory at 250 °C and 10 Pa, so the sort can change along the series. A product can fall back until its by-product leaves, or until a further step uses it up, which is assumed to take a second. An H atom that splits off an arriving molecule on a metal is assumed not to return. The layer is one packing in a small periodic cell, on an ideal slab, and a missing molecule repeats in every cell. A real layer has a range of gaps, and boundaries and dirt, and can spread aside to make room. A co-reactant can also change it, as by hydrolysing a silane's remaining ligands. So these numbers don't say whether a real film grows. No barrier in a layer has been checked against a measurement. Forty cases on layers were searched again, from another seed and with twice the effort. In r²SCAN+rVV10, 76 bound states moved by 0.06 eV on average (5% of the binding), and three were lower by 0.2 to 0.9 eV. 126 reactions' tops moved by 0.15 eV (13% of their mean distance from the gas's level): 12 were lower by 0.2 to 1.3 eV, and 14 higher by 0.2 to 1.0. So the fastest rate at 250 °C moved over a hundredfold on 17 of 75 faces. Both searches share their potentials and their rules for sites, and can miss the same path. These are calculated steps on ideal slabs, and no forecast of whether or where a film grows, even where the methods agree. A rule that we built on such steps called 22 of 50 published cases of selective deposition rightly (44%), where always saying “no selectivity” gets 25."], "members": [{"member": "AcOH [acetic acid]", "r²SCAN+rVV10": -0.52, "rev-vdW-DF2": -0.36, "optB88-vdW": -0.63}, {"member": "BuSH [butanethiol]", "r²SCAN+rVV10": -0.49, "rev-vdW-DF2": -0.4, "optB88-vdW": -0.66}, {"member": "EtOH [ethanol]", "r²SCAN+rVV10": -0.68, "rev-vdW-DF2": -0.6, "optB88-vdW": -0.88}, {"member": "Hacac [acetylacetone (enol)]", "r²SCAN+rVV10": -3.2, "rev-vdW-DF2": -2.61, "optB88-vdW": -2.48}, {"member": "Si(nPr)(OMe)₃ [trimethoxy(propyl)silane]", "r²SCAN+rVV10": -1.12, "rev-vdW-DF2": -0.93, "optB88-vdW": -1.19}, {"member": "SiMe₂(NMe₂)₂ [bis(dimethylamino)dimethylsilane]", "r²SCAN+rVV10": -3.84, "rev-vdW-DF2": -3.21, "optB88-vdW": -3.03}, {"member": "SiMe₃(NMe₂) [(dimethylamino)trimethylsilane]", "rev-vdW-DF2": -3.35, "optB88-vdW": -3.37}, {"member": "aniline", "r²SCAN+rVV10": -4.49, "rev-vdW-DF2": -3.84, "optB88-vdW": -3.6}, {"member": "butanal", "note": "It binds more strongly beyond a barrier to its entry.", "r²SCAN+rVV10": -0.74, "rev-vdW-DF2": -0.49, "optB88-vdW": -0.88}, {"member": "hexyne [3-hexyne]", "r²SCAN+rVV10": -0.6, "rev-vdW-DF2": -0.49, "optB88-vdW": -0.71}]}, {"quantity": "the energy of the fastest reaction's top on the layer with one molecule missing, from the reactants, in eV", "methods_and_checks": ["Plane-wave PAW DFT on slabs in the DFT code. Learned potentials proposed the structures, r²SCAN+rVV10 converged them, and any other method is a single point on those. Energies have no zero-point terms. Each member has the fastest of its searched reactions, by transition-state theory at 250 °C and 10 Pa, so the sort can change along the series. A product can fall back until its by-product leaves, or until a further step uses it up, which is assumed to take a second. An H atom that splits off an arriving molecule on a metal is assumed not to return. The layer is one packing in a small periodic cell, on an ideal slab, and a missing molecule repeats in every cell. A real layer has a range of gaps, and boundaries and dirt, and can spread aside to make room. A co-reactant can also change it, as by hydrolysing a silane's remaining ligands. So these numbers don't say whether a real film grows. No barrier in a layer has been checked against a measurement. Forty cases on layers were searched again, from another seed and with twice the effort. In r²SCAN+rVV10, 76 bound states moved by 0.06 eV on average (5% of the binding), and three were lower by 0.2 to 0.9 eV. 126 reactions' tops moved by 0.15 eV (13% of their mean distance from the gas's level): 12 were lower by 0.2 to 1.3 eV, and 14 higher by 0.2 to 1.0. So the fastest rate at 250 °C moved over a hundredfold on 17 of 75 faces. Both searches share their potentials and their rules for sites, and can miss the same path. These are calculated steps on ideal slabs, and no forecast of whether or where a film grows, even where the methods agree. A rule that we built on such steps called 22 of 50 published cases of selective deposition rightly (44%), where always saying “no selectivity” gets 25."], "members": [{"member": "AcOH [acetic acid]", "note": "Ru(chd)(CO)₃ → C₉H₇O₃Ru* + H*, by C–H scission. Its product has a RuC₉H₇O₃ with no bond to the face or the layer. Whether that would stay wasn't calculated.", "r²SCAN+rVV10": 1.28, "rev-vdW-DF2": 1.53, "optB88-vdW": 1.25}, {"member": "BuSH [butanethiol]", "note": "Ru(chd)(CO)₃ → C₉H₇O₃Ru* + H*, by C–H scission. Its product has a RuC₉H₇O₃ with no bond to the face or the layer. Whether that would stay wasn't calculated.", "r²SCAN+rVV10": 0.81, "rev-vdW-DF2": 1.07, "optB88-vdW": 0.69}, {"member": "EtOH [ethanol]", "note": "Ru(chd)(CO)₃ → C₉H₇O₃Ru* + H*, by C–H scission. Somewhere on its path inhibitors have moved across the face, with no barrier calculated for that.", "r²SCAN+rVV10": -0.07, "rev-vdW-DF2": 0.55, "optB88-vdW": 0.34}, {"member": "Hacac [acetylacetone (enol)]", "note": "Ru(chd)(CO)₃ → C₉H₇O₃Ru* + H*, by C–H scission.", "r²SCAN+rVV10": -1.86, "rev-vdW-DF2": -1.41, "optB88-vdW": -1.34}, {"member": "Si(nPr)(OMe)₃ [trimethoxy(propyl)silane]", "note": "Ru(chd)(CO)₃ → Ru(chd)(CO)₂* + CO*.", "r²SCAN+rVV10": -4.15, "rev-vdW-DF2": -3.47, "optB88-vdW": -3.39}, {"member": "SiMe₂(NMe₂)₂ [bis(dimethylamino)dimethylsilane]", "note": "Ru(chd)(CO)₃ → Ru(chd)(CO)₂* + CO*.", "r²SCAN+rVV10": -3.83, "rev-vdW-DF2": -3.19, "optB88-vdW": -3.02}, {"member": "SiMe₃(NMe₂) [(dimethylamino)trimethylsilane]", "note": "Ru(chd)(CO)₃ → its products* (Ru–C parted). It's taken to have no barrier, which DFT didn't test."}, {"member": "aniline", "note": "Ru(chd)(CO)₃ → Ru(chd)(CO)₂* + CO*.", "r²SCAN+rVV10": -4.44, "rev-vdW-DF2": -3.77, "optB88-vdW": -3.56}, {"member": "butanal", "note": "Ru(chd)(CO)₃ → C₉H₇O₃Ru* + H*, by C–H scission. Somewhere on its path inhibitors have moved across the face, with no barrier calculated for that.", "r²SCAN+rVV10": -0.28, "rev-vdW-DF2": 0.09, "optB88-vdW": 0.0}, {"member": "hexyne [3-hexyne]", "note": "Ru(chd)(CO)₃ → its products* (Ru–C parted), between the inhibitors. Its top is a constrained structure, and no saddle. Somewhere on its path inhibitors have moved across the face, with no barrier calculated for that. Somewhere on its path other bonds changed too, or an inhibitor was pushed up.", "r²SCAN+rVV10": -0.17, "optB88-vdW": -0.02}]}]}